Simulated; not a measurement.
{"series": "The 180° wall on (11-20), the armchair inversion boundary, in AlN with about 4% of its Al replaced, in arrangement 1", "what_changes": "the guests", "about": "These values are gathered from the members' own records, and the series may have further members that aren't given here. A pair of members is compared in the methods that have both. The methods disagree on it if two put it in opposite orders, each by more than any stated margin, and it's otherwise too close to tell if one is within that margin. Signs are counted likewise. A percentage is null where the mean size is within the margin. Agreement between methods doesn't show that they're right.", "quantities": [{"quantity": "the wall's energy, in mJ/m²", "methods_and_checks": ["Plane-wave PAW DFT at 0 K in the DFT code. The structures are r²SCAN+rVV10's, and the other methods are single points on those, scaled to their own lattices. No directly measured wall energy was found to check these against."], "members": [{"member": "B", "r²SCAN+rVV10": 310.0, "r²SCAN": 296.0, "PBEsol": 304.0, "LDA": 320.0, "HSE06": 300.0}, {"member": "La", "r²SCAN+rVV10": 270.0, "r²SCAN": 255.0, "PBEsol": 264.0, "LDA": 279.0, "HSE06": 258.0}, {"member": "Sc", "r²SCAN+rVV10": 283.0, "r²SCAN": 269.0, "PBEsol": 278.0, "LDA": 292.0, "HSE06": 273.0}], "agreement": {"margin": 10.0, "all methods": {"on_each_member's_sign": {"agree": 3, "disagree": 0}, "on_each_pair's_order": {"agree": 3, "disagree": 0}}, "r²SCAN against r²SCAN+rVV10": {"on_each_member's_sign": {"agree": 3, "disagree": 0}, "on_each_pair's_order": {"agree": 3, "disagree": 0}, "mean_difference": -14.3, "mean_absolute_difference_as_percent_of_the_mean_size": 5.0, "mean_absolute_difference_in_changes_between_members_as_percent_of_their_mean_size": 2.5}, "PBEsol against r²SCAN+rVV10": {"on_each_member's_sign": {"agree": 3, "disagree": 0}, "on_each_pair's_order": {"agree": 3, "disagree": 0}, "mean_difference": -5.67, "mean_absolute_difference_as_percent_of_the_mean_size": 2.0, "mean_absolute_difference_in_changes_between_members_as_percent_of_their_mean_size": 2.5}, "LDA against r²SCAN+rVV10": {"on_each_member's_sign": {"agree": 3, "disagree": 0}, "on_each_pair's_order": {"agree": 3, "disagree": 0}, "mean_difference": 9.33, "mean_absolute_difference_as_percent_of_the_mean_size": 3.2, "mean_absolute_difference_in_changes_between_members_as_percent_of_their_mean_size": 2.5}, "HSE06 against r²SCAN+rVV10": {"on_each_member's_sign": {"agree": 3, "disagree": 0}, "on_each_pair's_order": {"agree": 3, "disagree": 0}, "mean_difference": -10.7, "mean_absolute_difference_as_percent_of_the_mean_size": 3.7, "mean_absolute_difference_in_changes_between_members_as_percent_of_their_mean_size": 5.0}}}, {"quantity": "the mean barrier to one step of the wall, in mJ/m²", "methods_and_checks": ["Plane-wave PAW DFT at 0 K in the DFT code. The structures are r²SCAN+rVV10's, and the other methods are single points on those, scaled to their own lattices. These barriers are for a periodic cell, and none has been checked against a measurement. In AlN eight defects' effects on one changed by 100% of their mean size, on average, in a cell of twice the area. The wall was held flat, so that all the rows of atoms in one plane reverse together. A wall that moves row by row meets lower barriers."], "members": [{"member": "B", "r²SCAN+rVV10": 285.0, "r²SCAN": 284.0, "PBEsol": 259.0, "LDA": 274.0, "HSE06": 280.0}, {"member": "La", "r²SCAN+rVV10": 285.0, "r²SCAN": 284.0, "PBEsol": 261.0, "LDA": 275.0, "HSE06": 282.0}, {"member": "Sc", "r²SCAN+rVV10": 294.0, "r²SCAN": 294.0, "PBEsol": 267.0, "LDA": 281.0, "HSE06": 290.0}], "agreement": {"margin": 10.0, "all methods": {"on_each_member's_sign": {"agree": 3, "disagree": 0}, "on_each_pair's_order": {"agree": 0, "disagree": 0, "too_close_to_tell": 3}}, "r²SCAN against r²SCAN+rVV10": {"on_each_member's_sign": {"agree": 3, "disagree": 0}, "on_each_pair's_order": {"agree": 0, "disagree": 0, "too_close_to_tell": 3}, "mean_difference": -0.667, "mean_absolute_difference_as_percent_of_the_mean_size": 0.2, "mean_absolute_difference_in_changes_between_members_as_percent_of_their_mean_size": null}, "PBEsol against r²SCAN+rVV10": {"on_each_member's_sign": {"agree": 3, "disagree": 0}, "on_each_pair's_order": {"agree": 0, "disagree": 0, "too_close_to_tell": 3}, "mean_difference": -25.7, "mean_absolute_difference_as_percent_of_the_mean_size": 8.9, "mean_absolute_difference_in_changes_between_members_as_percent_of_their_mean_size": null}, "LDA against r²SCAN+rVV10": {"on_each_member's_sign": {"agree": 3, "disagree": 0}, "on_each_pair's_order": {"agree": 0, "disagree": 0, "too_close_to_tell": 3}, "mean_difference": -11.3, "mean_absolute_difference_as_percent_of_the_mean_size": 3.9, "mean_absolute_difference_in_changes_between_members_as_percent_of_their_mean_size": null}, "HSE06 against r²SCAN+rVV10": {"on_each_member's_sign": {"agree": 3, "disagree": 0}, "on_each_pair's_order": {"agree": 0, "disagree": 0, "too_close_to_tell": 3}, "mean_difference": -4.0, "mean_absolute_difference_as_percent_of_the_mean_size": 1.4, "mean_absolute_difference_in_changes_between_members_as_percent_of_their_mean_size": null}}}]}